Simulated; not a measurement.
{"material": "P2₁/m TiS₃(001) on I4₁/a AgTcO₄(001)", "family": "junctions of semiconductors and insulators", "design": {"substrate": "AgTcO4", "film": "TiS3", "fit": 1}, "method": "One abrupt interface between two stoichiometric slabs in vacuum, at 0 K, with the film strained to the substrate. Indices are on the axes of each space group's standard setting. Each crystal was relaxed beforehand in r²SCAN+rVV10 in VASP. The learned potential PET-MAD ranked its faces and endings, and with D3 chose the arrangement, and but for magnetic metals and some other magnets set the film's thinning and inner displacements and each slab's far face, which DFT holds as they are. r²SCAN+rVV10 in our DFT code (PAW, 480 eV, dipole correction) relaxed up to 6 Å on each side of the interface, and the same atoms of each slab alone, for up to three pairs of endings. The values are those of the pair with the highest work of separation less the cost of its two cuts, which is the potential's less what the bare slabs gain in DFT. Band edges are those of the unstrained bulk crystals in HSE06, plus any spin–orbit shift from r²SCAN in VASP, lined up by the atoms' potentials in each slab's middle, and followed to the interface along any field there.", "check_against_measurements": {"summary": "The valence offsets were compared with published measurements on 103 pairs, whatever face was measured, and the conduction offsets on 40, many of them derived from measured gaps. They were 0.91 and 0.93 eV off (root mean square). Half of the valence offsets were within 0.38 eV, but 19 missed by over 1 eV, and the worst by 3.9 eV. Sorted afterwards, those with a face that is said to be made neutral by a partly filled plane, or with a warning of a field, did no better than predicting no change, and those with a gap of over 6 eV were about 1.2 eV off. The work and the dipole are unchecked. About a fifth of the library was added after this comparison: most of its magnets, ordered alloys and semimetals, every crystal of over 24 atoms, and those with Pr, Nd or a noble gas.", "properties": {"valence offset": {"bar": "missed, with a mean error in a change of 0.92 eV, against a bar of 0.35 and 1.76 for predicting no change", "least_change_taken_as_resolved": "0.95 eV"}, "conduction offset": {"bar": "missed, with a mean error in a change of 0.70 eV, against a bar of 0.35 and 1.42 for predicting no change", "least_change_taken_as_resolved": "0.95 eV"}}}, "known_limit": "Our DFT code often warns that a k-mesh, which is shifted off Γ, lacks the crystal's symmetry. For 107 bulk crystals with that warning, the HSE06 gaps were within 0.1 eV of VASP's. Its effect on the slabs is untested.", "warnings": ["Nothing tests how far the two crystals would react in time, or whether this interface could be grown. Other faces, endings or oxygen contents can give very different values."], "substrate": {"formula": "AgTcO4", "space_group": "I4_1/a", "lattice_lengths_A": [5.227, 5.227, 11.446], "face": "(001)", "cells_in_the_ending": 1, "outer_planes_before_relaxing": "O₂, AgTc at 1.0 Å, O₂ at 1.9 Å, O₂ at 2.9 Å", "on_the_relaxed_bare_face": "each element's outermost atom lies at a depth of 0.0 Å for O, 1.0 Å for Tc and 1.1 Å for Ag", "hse06_gap_eV": 2.52, "r2scan_rvv10_gap_without_spin_orbit_coupling_eV": 1.58, "spin_orbit_coupling_included": true, "bare_ionisation_energy_eV": 7.94, "bare_electron_affinity_eV": 5.42}, "film": {"formula": "TiS3", "space_group": "P2_1/m", "lattice_lengths_A": [4.988, 3.403, 8.81], "face": "(001)", "cells_in_the_ending": 1, "outer_planes_before_relaxing": "S₂, Ti at 1.5 Å, S at 2.4 Å", "on_the_relaxed_bare_face": "each element's outermost atom lies at a depth of 0.0 Å for S and 1.5 Å for Ti", "note": "The lattice lengths are the unstrained crystal's, and the bare levels the strained film's.", "hse06_gap_eV": 1.09, "r2scan_rvv10_gap_without_spin_orbit_coupling_eV": 0.49, "spin_orbit_coupling_included": false, "bare_ionisation_energy_eV": 5.95, "bare_electron_affinity_eV": 4.86}, "fit": "3 cells of TiS₃(001) on 2 of AgTcO₄(001), with [100] along [100], in 54.6 Å² and 168 atoms; the film is strained by +4.8% and +2.4% in the plane and −1.6% along its normal", "values": {"valence_offset_eV": 1.65, "conduction_offset_eV": 0.22, "work_of_separation_J_per_m2": 0.27, "shortest_distance_across_A": 2.95, "interface_dipole_eV": -0.34, "alignment": "staggered (type II), with the lower conduction edge in AgTcO₄ and the higher valence edge in TiS₃"}, "standard_errors": {}, "definitions": {"valence_offset_eV": "The film's valence edge less the substrate's.", "conduction_offset_eV": "The film's conduction edge less the substrate's.", "work_of_separation_J_per_m2": "The energy to part the interface into two relaxed slabs, with the film still strained.", "shortest_distance_across_A": "The shortest distance between an atom of the substrate and one of the film.", "interface_dipole_eV": "How far joining raises the film's levels against the substrate's, from where a common vacuum level puts them."}, "search": ["the learned potential PET-MAD, with D3's dispersion, relaxed 32 placings, and has a work of separation of 0.29 J/m² for this one", "AgTcO₄ ends, before relaxing and in one cell of its face, in O₂, AgTc at 1.0 Å, O₂ at 1.9 Å, O₂ at 2.9 Å", "TiS₃ ends, before relaxing and in one cell of its face, in S₂, Ti at 1.5 Å, S at 2.4 Å"], "other_endings": [], "bonding": "shortest distance across 2.95 Å (S–O, the film's atom first); contacts within 1.17 times their covalent radii and 0.7 Å of both atoms' shortest: none", "structure": {"cell_A": [[5.227, 0.0, 0.0], [0.0, 10.453, 0.0], [0.0, 0.0, 61.44]], "symbols": "O O Ag Tc O O O O Ag Tc O O O O Ag Tc O O O O Ag Tc O O O O Ag Tc O O O O Ag Tc O O O O Ag Tc O O O O Ag Tc O O O O Ag Tc O O O O Ag Tc O O O O Ag Tc O O O O Ag Tc O O O O Ag Tc O O O O Ag Tc O O O O Ag Tc O O O O Ag Tc O O S S Ti S S Ti S S S S Ti S S Ti S S S S Ti S S Ti S S S S Ti S S Ti S S S S Ti S S Ti S S S S Ti S S Ti S S S S Ti S S Ti S S S S Ti S S Ti S S S S Ti S S Ti S S", "substrate_atoms": 96, "positions_from_the_learned_potential_A": [[3.76, 0.84, 6.93], [1.46, 4.39, 6.93], [5.22, 2.61, 8.01], [2.61, 10.45, 7.88], [1.78, 1.2, 8.82], [3.44, 4.03, 8.83], [0.77, 4.01, 9.91], [4.45, 1.23, 9.92], [2.61, 2.61, 10.79], [5.23, 0.0, 10.86], [4.01, 4.47, 11.82], [1.22, 0.76, 11.82], [1.23, 3.34, 12.8], [4.0, 1.88, 12.8], [2.61, 0.0, 13.77], [0.0, 2.61, 13.77], [4.5, 3.84, 14.74], [0.73, 1.39, 14.74], [3.34, 1.39, 15.66], [1.88, 3.84, 15.66], [0.0, 0.0, 16.63], [2.61, 2.61, 16.63], [1.39, 1.88, 17.6], [3.84, 3.34, 17.6], [3.84, 0.73, 18.53], [1.39, 4.5, 18.53], [0.0, 2.61, 19.49], [2.61, 0.0, 19.49], [1.88, 1.23, 20.46], [3.34, 4.0, 20.46], [0.73, 4.0, 21.39], [4.5, 1.23, 21.39], [2.61, 2.61, 22.35], [0.0, 0.0, 22.35], [4.0, 4.5, 23.32], [1.23, 0.73, 23.32], [1.22, 3.38, 24.32], [4.01, 1.87, 24.32], [2.6, 0.01, 25.28], [5.22, 2.64, 25.28], [4.45, 3.86, 26.23], [0.78, 1.43, 26.23], [3.43, 1.44, 27.22], [1.79, 3.88, 27.29], [0.01, 0.04, 28.14], [2.62, 2.63, 28.18], [1.46, 1.78, 29.11], [3.77, 3.42, 29.17], [3.76, 6.07, 6.93], [1.46, 9.61, 6.93], [5.22, 7.84, 8.01], [2.61, 5.23, 7.88], [1.78, 6.43, 8.82], [3.44, 9.25, 8.83], [0.77, 9.23, 9.91], [4.45, 6.45, 9.92], [2.61, 7.84, 10.79], [5.23, 5.23, 10.86], [4.01, 9.7, 11.82], [1.22, 5.98, 11.82], [1.23, 8.57, 12.8], [4.0, 7.11, 12.8], [2.61, 5.23, 13.77], [0.0, 7.84, 13.77], [4.5, 9.07, 14.74], [0.73, 6.61, 14.74], [3.34, 6.61, 15.66], [1.88, 9.07, 15.66], [0.0, 5.23, 16.63], [2.61, 7.84, 16.63], [1.39, 7.11, 17.6], [3.84, 8.57, 17.6], [3.84, 5.96, 18.53], [1.39, 9.72, 18.53], [0.0, 7.84, 19.49], [2.61, 5.23, 19.49], [1.88, 6.45, 20.46], [3.34, 9.23, 20.46], [0.73, 9.23, 21.39], [4.5, 6.45, 21.39], [2.61, 7.84, 22.35], [0.0, 5.23, 22.35], [4.0, 9.72, 23.32], [1.23, 5.96, 23.32], [1.22, 8.58, 24.32], [4.02, 7.07, 24.31], [2.6, 5.24, 25.31], [5.22, 7.83, 25.28], [4.43, 9.06, 26.19], [0.75, 6.62, 26.26], [3.42, 6.62, 27.28], [1.77, 9.06, 27.23], [0.0, 5.25, 28.25], [2.65, 7.89, 28.17], [1.56, 7.14, 29.25], [3.85, 8.77, 29.02], [3.37, 10.39, 54.51], [0.18, 10.37, 54.51], [4.38, 1.67, 53.03], [1.78, 1.66, 52.17], [4.39, 10.38, 51.3], [1.78, 10.38, 50.45], [0.75, 1.68, 48.99], [2.78, 1.65, 48.95], [4.56, 10.41, 45.94], [1.37, 10.36, 45.91], [0.35, 1.67, 44.44], [2.96, 1.67, 43.59], [0.34, 10.38, 42.71], [2.97, 10.38, 41.85], [1.94, 1.68, 40.38], [3.98, 1.65, 40.35], [0.53, 10.41, 37.34], [2.57, 10.36, 37.31], [1.54, 1.67, 35.84], [4.17, 1.68, 35.0], [1.54, 10.38, 34.13], [4.18, 10.38, 33.29], [3.15, 1.66, 31.82], [5.18, 1.64, 31.79], [3.37, 3.42, 54.51], [0.18, 3.4, 54.51], [4.38, 5.15, 53.03], [1.78, 5.15, 52.17], [4.39, 3.41, 51.3], [1.78, 3.41, 50.45], [0.75, 5.17, 48.99], [2.78, 5.13, 48.95], [4.56, 3.44, 45.94], [1.37, 3.39, 45.91], [0.35, 5.15, 44.44], [2.96, 5.15, 43.59], [0.34, 3.41, 42.71], [2.97, 3.41, 41.85], [1.94, 5.17, 40.38], [3.98, 5.13, 40.35], [0.53, 3.44, 37.34], [2.57, 3.39, 37.31], [1.54, 5.15, 35.84], [4.19, 5.15, 34.98], [1.55, 3.41, 34.11], [4.19, 3.41, 33.24], [3.12, 5.17, 31.84], [5.15, 5.15, 31.67], [3.37, 6.9, 54.51], [0.18, 6.88, 54.51], [4.38, 8.64, 53.03], [1.78, 8.63, 52.17], [4.39, 6.89, 51.3], [1.78, 6.89, 50.45], [0.75, 8.65, 48.99], [2.78, 8.62, 48.95], [4.56, 6.92, 45.94], [1.37, 6.87, 45.91], [0.35, 8.63, 44.44], [2.96, 8.63, 43.59], [0.34, 6.89, 42.71], [2.97, 6.89, 41.85], [1.94, 8.65, 40.38], [3.98, 8.62, 40.35], [0.53, 6.92, 37.34], [2.57, 6.87, 37.31], [1.54, 8.63, 35.84], [4.18, 8.63, 35.01], [1.54, 6.89, 34.12], [4.2, 6.9, 33.26], [3.14, 8.64, 31.88], [5.17, 8.66, 31.79]], "relaxed_positions_A": [[3.76, 0.84, 6.93], [1.46, 4.39, 6.93], [5.22, 2.61, 8.01], [2.61, 10.45, 7.88], [1.78, 1.2, 8.82], [3.44, 4.03, 8.83], [0.77, 4.01, 9.91], [4.45, 1.23, 9.92], [2.61, 2.61, 10.79], [5.23, 0.0, 10.86], [4.01, 4.47, 11.82], [1.22, 0.76, 11.82], [1.23, 3.34, 12.8], [4.0, 1.88, 12.8], [2.61, 0.0, 13.77], [0.0, 2.61, 13.77], [4.5, 3.84, 14.74], [0.73, 1.39, 14.74], [3.34, 1.39, 15.66], [1.88, 3.84, 15.66], [0.0, 0.0, 16.63], [2.61, 2.61, 16.63], [1.39, 1.88, 17.6], [3.84, 3.34, 17.6], [3.84, 0.73, 18.53], [1.39, 4.5, 18.53], [0.0, 2.61, 19.49], [2.61, 0.0, 19.49], [1.88, 1.23, 20.46], [3.34, 4.0, 20.46], [0.73, 4.0, 21.39], [4.5, 1.23, 21.39], [2.61, 2.61, 22.35], [0.0, 0.0, 22.35], [4.0, 4.5, 23.32], [1.23, 0.73, 23.32], [1.22, 3.37, 24.29], [4.01, 1.88, 24.29], [2.61, 0.01, 25.25], [5.22, 2.64, 25.26], [4.46, 3.86, 26.22], [0.78, 1.43, 26.22], [3.42, 1.43, 27.17], [1.8, 3.89, 27.25], [0.02, 0.04, 28.1], [2.61, 2.63, 28.13], [1.46, 1.79, 29.08], [3.77, 3.39, 29.14], [3.76, 6.07, 6.93], [1.46, 9.61, 6.93], [5.22, 7.84, 8.01], [2.61, 5.23, 7.88], [1.78, 6.43, 8.82], [3.44, 9.25, 8.83], [0.77, 9.23, 9.91], [4.45, 6.45, 9.92], [2.61, 7.84, 10.79], [5.23, 5.23, 10.86], [4.01, 9.7, 11.82], [1.22, 5.98, 11.82], [1.23, 8.57, 12.8], [4.0, 7.11, 12.8], [2.61, 5.23, 13.77], [0.0, 7.84, 13.77], [4.5, 9.07, 14.74], [0.73, 6.61, 14.74], [3.34, 6.61, 15.66], [1.88, 9.07, 15.66], [0.0, 5.23, 16.63], [2.61, 7.84, 16.63], [1.39, 7.11, 17.6], [3.84, 8.57, 17.6], [3.84, 5.96, 18.53], [1.39, 9.72, 18.53], [0.0, 7.84, 19.49], [2.61, 5.23, 19.49], [1.88, 6.45, 20.46], [3.34, 9.23, 20.46], [0.73, 9.23, 21.39], [4.5, 6.45, 21.39], [2.61, 7.84, 22.35], [0.0, 5.23, 22.35], [4.0, 9.72, 23.32], [1.23, 5.96, 23.32], [1.22, 8.57, 24.29], [4.02, 7.08, 24.29], [2.61, 5.24, 25.28], [5.23, 7.83, 25.27], [4.44, 9.06, 26.19], [0.75, 6.62, 26.25], [3.42, 6.61, 27.24], [1.78, 9.07, 27.17], [0.0, 5.25, 28.21], [2.65, 7.9, 28.12], [1.56, 7.16, 29.21], [3.84, 8.77, 29.0], [3.37, 10.39, 54.52], [0.18, 10.37, 54.52], [4.39, 1.67, 53.04], [1.78, 1.67, 52.18], [4.39, 10.38, 51.32], [1.78, 10.38, 50.46], [0.75, 1.68, 49.0], [2.79, 1.65, 48.96], [4.57, 10.41, 45.95], [1.38, 10.36, 45.92], [0.35, 1.67, 44.46], [2.96, 1.67, 43.6], [0.35, 10.38, 42.72], [2.97, 10.38, 41.86], [1.94, 1.68, 40.4], [3.98, 1.65, 40.36], [0.53, 10.41, 37.35], [2.57, 10.36, 37.32], [1.54, 1.67, 35.85], [4.16, 1.68, 35.01], [1.54, 10.38, 34.12], [4.17, 10.38, 33.29], [3.14, 1.65, 31.81], [5.17, 1.65, 31.78], [3.37, 3.42, 54.52], [0.18, 3.4, 54.52], [4.39, 5.15, 53.04], [1.78, 5.15, 52.18], [4.39, 3.41, 51.32], [1.78, 3.41, 50.46], [0.75, 5.17, 49.0], [2.79, 5.13, 48.96], [4.57, 3.44, 45.95], [1.38, 3.39, 45.92], [0.35, 5.15, 44.46], [2.96, 5.15, 43.6], [0.35, 3.41, 42.72], [2.97, 3.41, 41.86], [1.94, 5.17, 40.4], [3.98, 5.13, 40.36], [0.53, 3.44, 37.35], [2.57, 3.39, 37.32], [1.54, 5.15, 35.85], [4.19, 5.15, 34.99], [1.54, 3.41, 34.11], [4.18, 3.4, 33.25], [3.11, 5.16, 31.83], [5.15, 5.16, 31.65], [3.37, 6.9, 54.52], [0.18, 6.88, 54.52], [4.39, 8.64, 53.04], [1.78, 8.63, 52.18], [4.39, 6.89, 51.32], [1.78, 6.89, 50.46], [0.75, 8.65, 49.0], [2.79, 8.62, 48.96], [4.57, 6.92, 45.95], [1.38, 6.87, 45.92], [0.35, 8.63, 44.46], [2.96, 8.63, 43.6], [0.35, 6.89, 42.72], [2.97, 6.89, 41.86], [1.94, 8.65, 40.4], [3.98, 8.62, 40.36], [0.53, 6.92, 37.35], [2.57, 6.87, 37.32], [1.54, 8.63, 35.85], [4.17, 8.63, 35.02], [1.54, 6.89, 34.11], [4.19, 6.9, 33.26], [3.14, 8.63, 31.85], [5.17, 8.66, 31.78]], "largest_force_eV_per_A": 0.024}, "run_times": ["structure search with the learned potential PET-MAD and D3 (168 atoms): 388 s on 16 vCPUs (AMD EPYC).", "r²SCAN+rVV10 potentials and edges of a bulk crystal in our DFT code, 2 runs (8 to 12 atoms): 4 to 7 s each on 16 vCPUs (AMD EPYC).", "HSE06 band edges of a bulk crystal in our DFT code, 2 runs (8 to 12 atoms): 6 to 22 s each on 16 vCPUs (AMD EPYC, Intel Xeon).", "r²SCAN+rVV10 relaxation of a slab in our DFT code, 3 runs (72 to 168 atoms): 61 to 302 s each on 16 vCPUs (Intel Xeon).", "r²SCAN+rVV10 single point of a slab in our DFT code, 3 runs (72 to 168 atoms): 25 to 213 s each on 16 vCPUs (Intel Xeon)."]}